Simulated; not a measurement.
{"formula": "AgIn3Se5", "space_group": "P1", "property": "a calculation that gave no result", "of": {"calculation": "a switching path"}, "method": {"name": "a switching path, for the crystal as relaxed in r²SCAN+rVV10", "program": "The DFT code for the ground state"}, "notes": ["The remaining notes are on the crystal's structure and ground state.", "r²SCAN+rVV10 puts Cu's and Ag's filled d levels too high, so such a compound's gap is typically 0.6 to 1.1 eV too narrow, and can close."], "structure": {"cell": {"a": 5.833, "b": 7.163, "c": 7.208, "alpha": 80.8, "beta": 66.04, "gamma": 66.03}, "sites": [["Ag", "1a", 0, 0, 0], ["In", "1a", 0.3984, 0.7922, 0.3633], ["In", "1a", 0.5587, 0.1981, 0.5701], ["In", "1a", 0.7773, 0.5779, 0.789], ["Se", "1a", 0.1489, 0.3124, 0.9047], ["Se", "1a", 0.324, 0.6545, 0.0926], ["Se", "1a", 0.4916, 0.1216, 0.2652], ["Se", "1a", 0.7741, 0.4806, 0.4541], ["Se", "1a", 0.9285, 0.8963, 0.6819]], "relaxed_in": "r²SCAN+rVV10", "starting_structure": "a guess, made by putting other elements into another crystal's structure, and relaxing or resizing it with learned potentials"}, "ground_state": {"method": "r²SCAN+rVV10", "program": "dft", "energy_above_hull_meV_per_atom": 1, "magnetic_order": "none"}, "notes_on_the_results": {"notes": ["The polarisation would be the change from a reference, a non-polar structure halfway to the reversed crystal, and each one that DFT was given couldn't be relaxed, or changed too far as it relaxed. The search found only far references, which take a large shear, or a shift of over 1.2 Å for some atom or 0.56 Å as a root mean square. A real crystal may well not switch by so long a route. Of six far references that were found, DFT was given only the one that a learned potential, PET-OMat, chose after relaxing each itself. No value here is the potential's."]}, "run_times": {"this_calculation": ["The learned potential PET-OMat, screening of polarisation-switching paths (9 atoms, 6 paths): 27 s on 4 vCPUs (AMD EPYC).", "r²SCAN+rVV10 relaxation, 2 runs (9 atoms): 18 s (80 k-points, 16 steps) and 38 s (210 k-points, 6 steps) on 16 vCPUs.", "r²SCAN+rVV10 single point (9 atoms, 432 k-points): 32 s on 16 vCPUs (Intel Xeon).", "Together these used 25 vCPU-minutes."]}}